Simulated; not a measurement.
{"title": "Ordered monolayers of R–SiMe₂(NMe₂) (R = 1H,1H,2H,2H-perfluorodecyl) on hydroxylated monoclinic HfO₂(-111), with 2.3 terminal OH and 2.3 bridging OH per nm²", "method": "Plane-wave PAW DFT in VASP 6.6.1, at 0 K with no vibrations. rev-vdW-DF2 relaxed the structures, and r²SCAN+rVV10, optB88-vdW and BEEF-vdW are single points on those. The three vdW-DFs use VASP's recommended PAW datasets at 500 eV, and r²SCAN+rVV10 harder ones at 600 eV. The single points have real-space projectors, a dipole correction and on a metal a finer mesh of k-points than the relaxations. Smearing is Gaussian, of 0.15 eV on a metal and otherwise 0.03, and energies are extrapolated to none. At each density, rigid molecules with extended chains were packed from random starts, the learned potential PET-MAD-S with D3 relaxed and varied the best of those, and DFT relaxed the lowest few. The free molecule is the lowest of up to four conformers, with its chain extended.", "known_errors": "This kind of calculation missed our marks against measured monolayers, each of which was compared at its measured density, or else at the one with the lowest energy per molecule. For 33 layers the change of work function was off by 0.5 to 0.6 eV (69 to 87%, by the functional), mostly too negative, which is about as poor as guessing one value. Only 8 of those were measured from a clean face, and there rev-vdW-DF2 was off by 0.4 eV (56%). The tilts of 22 were off by 23° (109%), mostly too large. The thicknesses of 13 were off by 18%, and the densities of 18 by 19%, both mostly too small. The energies are unchecked. A second, harder search of 55 random layers found a packing over 0.1 eV lower for 3 of them, by up to 0.3 eV (16%). It moved their changes of work function, which depend strongly on the packing, by about 0.14 eV (12%) on average, and by up to 1.6 eV. Finer k-points moved 16 layers' energies by at most 0.02 eV (0.3% on average). The layer is a perfect crystal with at most three molecules in its cell, on a flat face. So small a cell can space the heads unevenly, which overstates a layer's crowding. A real layer has disordered chains, domains and pinholes, and may rebuild the face, as thiolates do on Cu, Ag and Au by binding adatoms. The search started from the stated form of the head, with acidic protons free to move, so another form may be lower. No barrier to forming the layer, or to its falling apart, was calculated. The energies leave out the entropy that a gas loses on binding, and any solvent, so they don't by themselves say which density forms. ", "face": {"name": "hydroxylated monoclinic HfO₂(-111), with 2.3 terminal OH and 2.3 bridging OH per nm²", "made": "The slab was cut from the bulk crystal, with 3 trilayers, of which the lowest is held. Water was split on it, at places that were sought with the learned potential PET-MAD and ranked in r²SCAN+rVV10. Its back has the same ending, which is held too. It keeps the lattice constants of r²SCAN+rVV10, and was relaxed again in each layer's own cell.", "caveat": "A terminal OH can lean over to bridge two Hf at almost no change of energy, so an adsorbate can move it. On the like face of ZrO₂ every OH is bridging."}, "molecule": {"formula": "C₁₄H₁₆F₁₇NSi", "smiles": "CN(C)[Si](C)(C)CCC(F)(F)C(F)(F)C(F)(F)C(F)(F)C(F)(F)C(F)(F)C(F)(F)C(F)(F)F", "R": "1H,1H,2H,2H-perfluorodecyl"}, "equation": "O–H* + R–SiMe₂(NMe₂) → O–SiMe₂R* + HNMe₂", "notation": "* marks what is on the face, and a negative energy is downhill from the clean face and the gas. A tilt is from the face's normal, and the thickness runs from the clean face's highest atom to each molecule's highest, both other than H, and is averaged over the cell's molecules. The change of work function is that of the vacuum level over the face, against that under the slab. It leaves out band bending.", "layers": [{"molecules_per_nm²": 2.29, "area_per_molecule_Å²": 43.7, "molecules_in_the_cell": 1, "k_points": "3×3", "energy_of_the_equation_per_molecule_eV": {"rev-vdW-DF2": -1.56, "r²SCAN+rVV10": -1.82, "optB88-vdW": -2.09, "BEEF-vdW": -1.61}, "energy_per_area_in_rev-vdW-DF2_eV_per_nm²": -3.6, "change_of_work_function_eV": {"rev-vdW-DF2": 0.83, "r²SCAN+rVV10": 0.86, "optB88-vdW": 0.84, "BEEF-vdW": 0.86}, "tilt_of_each_tail_degrees": [52], "thickness_Å": 10.7, "gauche_bonds_within_the_cell's_tails": 0, "each_molecule's_bonds_to_the_face_Å": ["Si–O 1.66"], "packings_relaxed_with_the_potential": 76, "DFT's_other_packings_above_it_eV_per_molecule": [0.02, 0.05]}], "structure_of_one_layer": {"molecules_per_nm²": 2.29, "cell_Å": [[6.265, 3.678, 0.0], [-5.605, 3.678, 0.0], [0.0, 0.0, 48.0]], "atoms_Å": ["O 0.93 4.41 1.55 held", "H 0.15 4.44 1.00 held", "O -4.04 3.06 2.19 held", "H 1.71 6.00 1.79 held", "O 4.99 4.11 2.72 held", "O -1.43 4.20 2.89 held", "Hf -2.37 2.31 3.26 held", "O 1.74 1.99 3.31 held", "Hf 3.76 2.56 3.47 held", "Hf 0.65 3.84 3.48 held", "O 2.65 4.37 3.53 held", "Hf 0.51 0.41 3.79 held", "O 0.21 5.79 4.19 held", "O -0.56 2.25 4.38 held", "O -3.37 3.20 4.73 held", "O 3.70 2.77 5.44", "O 1.01 3.83 5.79", "O 0.20 0.30 5.95", "Hf -0.12 5.66 6.30", "Hf -0.27 2.28 6.55", "O -1.39 4.09 6.61", "Hf -3.36 3.49 6.76", "O -2.24 1.68 6.69", "Hf 2.75 3.79 7.00", "O 1.77 1.80 7.35", "O 1.63 5.62 7.52", "O 4.55 3.00 7.87", "O -0.27 2.56 8.58", "O -3.08 3.53 8.92", "O 2.42 3.65 9.11", "Hf 1.46 1.68 9.51", "O -0.00 5.07 9.78", "Hf 1.99 5.60 9.82", "Hf 4.49 3.21 9.84", "O -5.36 3.77 10.04", "Hf -1.27 3.47 10.05", "O -2.18 1.57 10.34", "O -2.35 5.33 10.56", "O 0.42 2.71 11.13", "H 0.95 3.48 11.50", "O 1.83 5.01 11.77", "Si 2.83 5.09 13.09", "C 3.64 6.80 13.21", "C 4.13 3.72 13.04", "C 1.77 4.83 14.63", "C 1.39 3.36 14.86", "C 0.55 3.17 16.10", "F -0.65 3.85 15.99", "F 1.20 3.67 17.22", "C 0.21 1.68 16.41", "F 1.34 0.92 16.21", "F -0.73 1.27 15.49", "C -0.32 1.39 17.84", "F 0.74 1.40 18.70", "F -1.19 2.38 18.20", "C -1.07 0.02 17.99", "F -0.44 -0.91 17.22", "F -2.35 0.18 17.53", "C -1.12 -0.49 19.47", "F 0.09 -1.04 19.76", "F -1.34 0.57 20.30", "C -2.24 -1.56 19.73", "F -2.39 -2.34 18.62", "F -3.42 -0.90 19.96", "C -1.94 -2.49 20.95", "F -0.91 -3.33 20.62", "F -1.55 -1.71 22.01", "C -3.13 -3.38 21.43", "F -2.69 -4.19 22.42", "F -3.57 -4.15 20.40", "F -4.15 -2.64 21.90", "H 4.65 6.79 12.74", "H 3.80 7.09 14.26", "H 3.02 7.58 12.74", "H 4.44 3.41 14.05", "H 5.05 4.05 12.52", "H 3.73 2.81 12.55", "H 0.86 5.45 14.54", "H 2.32 5.21 15.51", "H 2.29 2.74 14.97", "H 0.81 2.95 14.01"]}, "run_times": ["rev-vdW-DF2 relaxation of a molecule in VASP, with the learned potential PET-MAD-S choosing the steps, 4 runs (49 atoms): 867 to 4,683 s each on 32 vCPUs (AMD EPYC).", "single points of a molecule in VASP, in rev-vdW-DF2, optB88-vdW, BEEF-vdW (49 atoms): 1,238 s on 32 vCPUs (AMD EPYC).", "single points of a molecule in VASP, in r²SCAN+rVV10 (49 atoms): 1,118 s on 32 vCPUs (AMD EPYC).", "rev-vdW-DF2 relaxation of a molecule in VASP, with the learned potential PET-MAD-S choosing the steps (10 atoms): 458 s on 8 vCPUs (AMD EPYC).", "single points of a molecule in VASP, in rev-vdW-DF2, optB88-vdW, BEEF-vdW (10 atoms): 708 s on 8 vCPUs (AMD EPYC).", "single points of a molecule in VASP, in r²SCAN+rVV10 (10 atoms): 599 s on 8 vCPUs (AMD EPYC).", "search over packings with the learned potential PET-MAD-S and D3 (81 atoms): 804 s on 16 vCPUs (AMD EPYC).", "rev-vdW-DF2 relaxation in VASP, with the learned potential PET-MAD-S choosing the steps, 3 runs (81 atoms): 594 to 1,136 s each on 32 vCPUs (AMD EPYC).", "rev-vdW-DF2 relaxation in VASP, with the learned potential PET-MAD-S choosing the steps, 2 runs (42 atoms): 672 to 681 s each on 16 vCPUs (AMD EPYC).", "single points in VASP, in rev-vdW-DF2, optB88-vdW, BEEF-vdW (81 atoms): 847 s on 32 vCPUs (Intel Xeon).", "single points in VASP, in r²SCAN+rVV10, 2 runs (42 to 81 atoms): 700 to 1,545 s each on 32 vCPUs (AMD EPYC, Intel Xeon).", "single points in VASP, in rev-vdW-DF2, with spin (81 atoms): 759 s on 32 vCPUs (AMD EPYC).", "single points in VASP, in rev-vdW-DF2, optB88-vdW, BEEF-vdW (42 atoms): 705 s on 16 vCPUs (AMD EPYC)."]}